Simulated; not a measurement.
{"material": "P4₂/mnm MoO₂(100) on C2/m Lu₂Si₂O₇(110)", "family": "metals on semiconductors and insulators", "design": {"substrate": "Lu2Si2O7", "film": "MoO2 P4_2/mnm", "fit": 1}, "method": "One abrupt interface between two stoichiometric slabs in vacuum, at 0 K, with the film strained to the substrate. Indices are on the axes of each space group's standard setting. Each crystal was relaxed beforehand in r²SCAN+rVV10 in VASP. The learned potential PET-MAD ranked its faces and endings, and with D3 chose the arrangement, and but for magnetic metals and some other magnets set the film's thinning and inner displacements and each slab's far face, which DFT holds as they are. r²SCAN+rVV10 in our DFT code (PAW, 480 eV, dipole correction) relaxed up to 6 Å on each side of the interface, and the same atoms of each slab alone, for up to three pairs of endings. The values are those of the pair with the highest work of separation less the cost of its two cuts, which is the potential's less what the bare slabs gain in DFT. Band edges are those of the unstrained bulk crystals in HSE06, plus any spin–orbit shift from r²SCAN in VASP, lined up by the atoms' potentials in each slab's middle, and followed to the interface along any field there.", "check_against_measurements": {"summary": "The barriers were compared with published measurements on 249 pairs, whatever face was measured and with a pair's two barriers related by its measured gap, and were 0.45 eV off for electrons and 0.53 for holes (root mean square), with the largest misses on wide gaps. Their differences between two substrates under one metal beat predicting none, though for electrons only narrowly without the gaps of over 5 eV, but those between two metals on one substrate didn't: they were 0.44 eV off against 0.38, though 70% of those measured at 0.2 eV or more had the right sign. The works were compared with those of 62 pairs, mostly from liquid drops on ceramics or glass and then raised by 28% (the median by which the solid metals' calculated surface energies exceed their liquids' measured surface tensions), and were 0.76 J/m² too high on average, most of all on nitrides, SiC and diamond, and their differences were worse than predicting none (1.04 against 0.54 J/m²). The dipole is unchecked. Where two metals' barriers were calculated to differ by 0.65 eV or more, the measured difference was typically a third of that, so a ranking of metals is the calculation's, and may not hold in real contacts. The 25 electron barriers that were calculated at 0.6 eV or less, with 1.5 eV or more for holes, were 0.5 eV too low on average. About a fifth of the library was added after this comparison: most of its magnets, ordered alloys and semimetals, every crystal of over 24 atoms, and those with Pr, Nd or a noble gas. Eleven electron barriers with those metals, seven of them Cr's, were then 0.77 eV off, or 0.43 without Cr on BN, which was 2.2 eV too low. Three more were stopped unfinished.", "properties": {"electron barrier": {"bar": "missed, with an error in a change of substrate of 0.63 eV, against a bar of 0.40 and 1.31 for predicting no change", "least_change_taken_as_resolved": "0.65 eV"}, "hole barrier": {"bar": "missed, with an error in a change of substrate of 0.80 eV, against a bar of 0.40 and 1.71 for predicting no change", "least_change_taken_as_resolved": "0.8 eV"}}, "failed": {"a barrier's change between two metals on one substrate": "an error of 0.44 eV, against a bar of 0.40 and 0.38 for predicting no change", "work of separation": "an error in a change of 1.04 J/m², against a bar of 0.45 and 0.54 for predicting no change"}}, "known_limit": "Against measurements of liquid metals on crystals with a gap, this method's works of separation did worse than predicting no change. They are those of ideal, clean faces, and can be many times the measured ones, above all on diamond, SiC and nitrides. Where our DFT code holds a lanthanide's 4f shell in the core, it uses pslibrary's PAW files with an added f projector. That projector was set by agreement with VASP, so a repeat in VASP isn't wholly independent.", "warnings": ["MoO₂ is taken to have no magnetic order, and so has no spin here, whether or not r²SCAN would give it a moment.", "The 4f electrons of Lu are held in the core, as for a trivalent atom, by pslibrary's PAW files with an added f projector that was set by agreement with VASP.", "Nothing tests how far the two crystals would react in time, or whether this interface could be grown. Other faces, endings or oxygen contents can give very different values."], "caution": "Some of these results are doubtful; see the notes after them.", "substrate": {"formula": "Lu2Si2O7", "space_group": "C2/m", "lattice_lengths_A": [6.701, 8.735, 4.699], "face": "(110)", "cells_in_the_ending": 1, "outer_planes_before_relaxing": "O₂, Lu at 0.4 Å, Si at 0.9 Å, O at 1.6 Å", "on_the_relaxed_bare_face": "each element's outermost atom lies at a depth of 0.0 Å for O, 0.6 Å for Lu and 0.9 Å for Si", "hse06_gap_eV": 6.72, "r2scan_rvv10_gap_without_spin_orbit_coupling_eV": 5.47, "spin_orbit_coupling_included": true, "bare_ionisation_energy_eV": 8.27, "bare_electron_affinity_eV": 1.54}, "film": {"formula": "MoO2", "space_group": "P4_2/mnm", "lattice_lengths_A": [4.912, 4.912, 2.706], "face": "(100)", "cells_in_the_ending": 1, "outer_planes_before_relaxing": "O, Mo at 1.1 Å, O at 2.1 Å, O at 2.5 Å", "on_the_relaxed_bare_face": "each element's outermost atom lies at a depth of 0.0 Å for O and 1.3 Å for Mo", "note": "The lattice lengths are the unstrained crystal's, and the bare levels the strained film's.", "bare_work_function_eV": 6.3}, "fit": "6 cells of MoO₂(100) on 3 of Lu₂Si₂O₇(110), with [01-1] along [1-10], in 77.0 Å² and 222 atoms; the film is strained by −0.4% and −3.1% in the plane and +1.8% along its normal", "values": {"electron_barrier_eV": 3.41, "hole_barrier_eV": 3.31, "work_of_separation_J_per_m2": 0.93, "shortest_distance_across_A": 2.13, "interface_dipole_eV": 1.35}, "standard_errors": {}, "definitions": {"electron_barrier_eV": "The substrate's conduction edge less the Fermi level.", "hole_barrier_eV": "The Fermi level less the substrate's valence edge.", "work_of_separation_J_per_m2": "The energy to part the interface into two relaxed slabs, with the film still strained.", "shortest_distance_across_A": "The shortest distance between an atom of the substrate and one of the film.", "interface_dipole_eV": "How far joining raises the film's levels against the substrate's, from where a common vacuum level puts them."}, "search": ["the learned potential PET-MAD, with D3's dispersion, relaxed 32 placings, and has a work of separation of 0.73 J/m² for this one", "Lu₂Si₂O₇ ends, before relaxing and in one cell of its face, in O₂, Lu at 0.4 Å, Si at 0.9 Å, O at 1.6 Å", "MoO₂ ends, before relaxing and in one cell of its face, in O, Mo at 1.1 Å, O at 2.1 Å, O at 2.5 Å"], "other_endings": [], "bonding": "shortest distance across 2.13 Å (O–Lu, the film's atom first); contacts within 1.17 times their covalent radii and 0.7 Å of both atoms' shortest: O–Lu 6.5 per nm² at 2.13–2.31 Å, Mo–O 3.9 per nm² at 2.17–2.18 Å", "structure": {"cell_A": [[-0.704, 5.46, 0.0], [-14.098, 0.0, 0.0], [0.0, 0.0, 48.0]], "symbols": "O O Lu Si O O O Si Lu O O O O Lu Si O O O Si Lu O O O O Lu Si O O O Si Lu O O O O Lu Si O O O Si Lu O O O O Lu Si O O O Si Lu O O O O Lu Si O O O Si Lu O O O O Lu Si O O O Si Lu O O O O Lu Si O O O Si Lu O O O O Lu Si O O O Si Lu O O O O Lu Si O O O Si Lu O O O O Lu Si O O O Si Lu O O O O Lu Si O O O Si Lu O O O Mo O O Mo O O Mo O O Mo O O Mo O O Mo O O Mo O O Mo O O Mo O O Mo O O Mo O O Mo O O Mo O O Mo O O Mo O O Mo O O Mo O O Mo O O Mo O O Mo O O Mo O O Mo O O Mo O O Mo O O Mo O O Mo O O Mo O O Mo O O Mo O O Mo O", "substrate_atoms": 132, "positions_from_the_learned_potential_A": [[-6.64, 0.37, 7.49], [-9.79, 2.68, 7.23], [-8.3, 4.0, 7.89], [-5.93, 1.65, 8.14], [-7.05, 2.63, 8.91], [-4.98, 1.12, 9.39], [-8.99, 4.35, 9.84], [-9.16, 0.08, 10.53], [-7.54, 2.99, 11.0], [-6.41, 4.87, 11.32], [-8.25, 1.0, 11.52], [-6.12, 2.26, 12.61], [-8.68, 3.92, 12.62], [-6.81, 0.26, 13.04], [-5.19, 3.27, 13.49], [-6.12, 4.41, 14.21], [-9.16, 2.4, 14.65], [-7.51, 0.4, 15.09], [-8.43, 1.53, 15.81], [-6.81, 4.55, 16.26], [-4.94, 0.88, 16.68], [-7.51, 2.54, 16.7], [-5.41, 3.79, 17.85], [-7.98, 5.45, 17.87], [-6.11, 1.78, 18.28], [-9.19, 4.8, 18.73], [-9.41, 0.48, 19.45], [-8.46, 3.93, 19.89], [-6.8, 1.93, 20.33], [-7.73, 3.06, 21.06], [-5.4, 0.62, 21.5], [-8.94, 2.41, 21.92], [-6.8, 4.07, 21.94], [-9.36, 5.32, 22.86], [-6.5, 1.4, 23.29], [-5.38, 3.35, 23.55], [-7.78, 0.67, 23.96], [-8.65, 1.76, 24.8], [-8.18, 4.74, 24.85], [-6.0, 3.65, 25.66], [-7.16, 4.69, 26.17], [-9.15, 2.14, 26.88], [-7.96, 3.97, 27.44], [-6.03, 0.74, 26.29], [-1.94, 0.37, 7.49], [-5.09, 2.68, 7.23], [-3.6, 4.0, 7.89], [-1.24, 1.65, 8.14], [-2.35, 2.63, 8.91], [-0.28, 1.12, 9.39], [-4.29, 4.35, 9.84], [-4.46, 0.08, 10.53], [-2.84, 2.99, 11.0], [-1.71, 4.87, 11.32], [-3.55, 1.0, 11.52], [-1.42, 2.26, 12.61], [-3.98, 3.92, 12.62], [-2.11, 0.26, 13.04], [-0.49, 3.27, 13.49], [-1.42, 4.41, 14.21], [-4.46, 2.4, 14.65], [-2.81, 0.4, 15.09], [-3.73, 1.53, 15.81], [-2.11, 4.55, 16.26], [-0.24, 0.88, 16.68], [-2.81, 2.54, 16.7], [-0.71, 3.79, 17.85], [-3.28, 5.45, 17.87], [-1.41, 1.78, 18.28], [-4.49, 4.8, 18.73], [-4.71, 0.48, 19.45], [-3.76, 3.93, 19.89], [-2.1, 1.93, 20.33], [-3.03, 3.06, 21.06], [-0.7, 0.62, 21.5], [-4.24, 2.41, 21.92], [-2.1, 4.07, 21.94], [-4.67, 5.33, 22.92], [-1.77, 1.39, 23.26], [-0.68, 3.34, 23.54], [-3.1, 0.78, 23.97], [-3.88, 2.05, 24.63], [-3.55, 5.08, 25.1], [-1.29, 3.95, 25.57], [-2.45, 4.85, 26.32], [-4.69, 2.27, 26.59], [-3.21, 3.89, 27.43], [-1.37, 0.83, 26.85], [-11.34, 0.37, 7.49], [-0.39, 2.68, 7.23], [-13.0, 4.0, 7.89], [-10.63, 1.65, 8.14], [-11.75, 2.63, 8.91], [-9.68, 1.12, 9.39], [-13.69, 4.35, 9.84], [-13.86, 0.08, 10.53], [-12.24, 2.99, 11.0], [-11.11, 4.87, 11.32], [-12.95, 1.0, 11.52], [-10.82, 2.26, 12.61], [-13.38, 3.92, 12.62], [-11.51, 0.26, 13.04], [-9.89, 3.27, 13.49], [-10.82, 4.41, 14.21], [-13.86, 2.4, 14.65], [-12.21, 0.4, 15.09], [-13.13, 1.53, 15.81], [-11.51, 4.55, 16.26], [-9.64, 0.88, 16.68], [-12.21, 2.54, 16.7], [-10.11, 3.79, 17.85], [-12.68, 5.45, 17.87], [-10.81, 1.78, 18.28], [-13.88, 4.8, 18.73], [-14.11, 0.48, 19.45], [-13.16, 3.93, 19.89], [-11.5, 1.93, 20.33], [-12.43, 3.06, 21.06], [-10.1, 0.62, 21.5], [-13.64, 2.41, 21.92], [-11.5, 4.07, 21.94], [-13.97, 5.32, 23.16], [-11.19, 1.54, 23.18], [-9.98, 3.33, 23.63], [-12.35, 0.86, 24.09], [-13.31, 2.04, 24.7], [-11.52, 0.04, 25.27], [-10.62, 3.4, 25.74], [-11.56, 4.55, 26.47], [-14.14, 2.52, 26.62], [-12.73, 3.93, 27.33], [-10.51, 5.41, 27.4], [-6.46, 4.21, 40.77], [-7.63, 4.83, 39.4], [-7.74, 0.94, 38.54], [-8.12, 3.59, 38.12], [-7.26, 2.13, 36.95], [-8.88, 1.54, 35.93], [-6.77, 3.37, 35.59], [-7.62, 4.85, 34.49], [-7.74, 0.87, 33.42], [-8.14, 3.58, 32.98], [-7.2, 2.08, 31.98], [-8.89, 1.52, 30.97], [-6.77, 3.37, 30.43], [-7.77, 4.96, 29.33], [-7.73, 1.12, 28.43], [-3.99, 3.3, 40.77], [-5.16, 3.92, 39.4], [-5.27, 0.03, 38.54], [-5.65, 2.68, 38.12], [-4.79, 1.22, 36.95], [-6.42, 0.63, 35.93], [-4.31, 2.46, 35.59], [-5.15, 3.94, 34.49], [-6.02, 5.4, 33.4], [-5.7, 2.69, 33.13], [-4.93, 1.26, 32.02], [-6.44, 0.62, 30.84], [-4.17, 2.64, 30.95], [-5.11, 3.99, 29.68], [-5.87, 5.11, 28.49], [-1.52, 2.39, 40.77], [-2.69, 3.01, 39.4], [-3.51, 4.58, 38.54], [-3.18, 1.77, 38.12], [-2.32, 0.31, 36.95], [-4.65, 5.18, 35.93], [-1.84, 1.55, 35.59], [-2.69, 3.03, 34.49], [-3.51, 4.46, 33.38], [-3.2, 1.66, 33.12], [-2.25, 0.25, 32.02], [-4.59, 5.3, 30.96], [-1.84, 1.58, 30.47], [-2.84, 3.06, 29.4], [-4.59, 2.37, 28.7], [-13.15, 1.48, 40.77], [-14.32, 2.1, 39.4], [-1.04, 3.67, 38.54], [-0.71, 0.86, 38.12], [-14.66, 4.86, 36.95], [-2.19, 4.27, 35.93], [-13.47, 0.64, 35.59], [-14.32, 2.12, 34.49], [-1.1, 3.56, 33.41], [-0.71, 0.88, 33.1], [-0.71, 4.84, 32.04], [-2.23, 4.32, 30.77], [-13.51, 0.54, 30.62], [-14.21, 2.14, 29.74], [-1.09, 3.2, 28.5], [-10.69, 0.57, 40.77], [-11.86, 1.19, 39.4], [-12.67, 2.76, 38.54], [-13.05, 5.41, 38.12], [-12.19, 3.95, 36.95], [-13.82, 3.36, 35.93], [-11.71, 5.19, 35.59], [-11.85, 1.21, 34.49], [-12.67, 2.72, 33.43], [-13.08, 5.38, 33.03], [-12.07, 3.95, 32.03], [-13.76, 3.4, 30.99], [-11.73, 5.18, 30.41], [-11.91, 1.26, 29.62], [-13.15, 1.41, 28.22], [-8.92, 5.12, 40.77], [-9.39, 0.28, 39.4], [-10.21, 1.85, 38.54], [-10.58, 4.5, 38.12], [-9.73, 3.04, 36.95], [-11.35, 2.45, 35.93], [-9.24, 4.28, 35.59], [-9.38, 0.3, 34.49], [-10.24, 1.81, 33.43], [-10.53, 4.58, 33.05], [-9.82, 3.06, 31.99], [-11.44, 2.42, 31.0], [-9.29, 4.21, 30.35], [-9.27, 0.38, 29.42], [-10.4, 1.99, 28.67]], "relaxed_positions_A": [[-6.64, 0.37, 7.49], [-9.79, 2.68, 7.23], [-8.3, 4.0, 7.89], [-5.93, 1.65, 8.14], [-7.05, 2.63, 8.91], [-4.98, 1.12, 9.39], [-8.99, 4.35, 9.84], [-9.16, 0.08, 10.53], [-7.54, 2.99, 11.0], [-6.41, 4.87, 11.32], [-8.25, 1.0, 11.52], [-6.12, 2.26, 12.61], [-8.68, 3.92, 12.62], [-6.81, 0.26, 13.04], [-5.19, 3.27, 13.49], [-6.12, 4.41, 14.21], [-9.16, 2.4, 14.65], [-7.51, 0.4, 15.09], [-8.43, 1.53, 15.81], [-6.81, 4.55, 16.26], [-4.94, 0.88, 16.68], [-7.51, 2.54, 16.7], [-5.41, 3.79, 17.85], [-7.98, 5.45, 17.87], [-6.11, 1.78, 18.28], [-9.19, 4.8, 18.73], [-9.41, 0.48, 19.45], [-8.46, 3.93, 19.89], [-6.8, 1.93, 20.33], [-7.73, 3.06, 21.06], [-5.4, 0.62, 21.5], [-8.94, 2.41, 21.92], [-6.8, 4.07, 21.94], [-9.38, 5.31, 22.83], [-6.5, 1.41, 23.25], [-5.41, 3.34, 23.49], [-7.8, 0.68, 23.91], [-8.65, 1.77, 24.76], [-8.19, 4.75, 24.8], [-5.99, 3.66, 25.6], [-7.16, 4.69, 26.1], [-9.11, 2.13, 26.82], [-7.96, 3.96, 27.36], [-6.01, 0.75, 26.23], [-1.94, 0.37, 7.49], [-5.09, 2.68, 7.23], [-3.6, 4.0, 7.89], [-1.24, 1.65, 8.14], [-2.35, 2.63, 8.91], [-0.28, 1.12, 9.39], [-4.29, 4.35, 9.84], [-4.46, 0.08, 10.53], [-2.84, 2.99, 11.0], [-1.71, 4.87, 11.32], [-3.55, 1.0, 11.52], [-1.42, 2.26, 12.61], [-3.98, 3.92, 12.62], [-2.11, 0.26, 13.04], [-0.49, 3.27, 13.49], [-1.42, 4.41, 14.21], [-4.46, 2.4, 14.65], [-2.81, 0.4, 15.09], [-3.73, 1.53, 15.81], [-2.11, 4.55, 16.26], [-0.24, 0.88, 16.68], [-2.81, 2.54, 16.7], [-0.71, 3.79, 17.85], [-3.28, 5.45, 17.87], [-1.41, 1.78, 18.28], [-4.49, 4.8, 18.73], [-4.71, 0.48, 19.45], [-3.76, 3.93, 19.89], [-2.1, 1.93, 20.33], [-3.03, 3.06, 21.06], [-0.7, 0.62, 21.5], [-4.24, 2.41, 21.92], [-2.1, 4.07, 21.94], [-4.7, 5.34, 22.97], [-1.78, 1.41, 23.23], [-0.68, 3.34, 23.5], [-3.11, 0.82, 23.96], [-3.89, 2.1, 24.6], [-3.51, 5.21, 25.16], [-1.3, 3.9, 25.58], [-2.41, 4.86, 26.34], [-4.72, 2.28, 26.53], [-3.25, 3.92, 27.43], [-1.24, 0.8, 26.96], [-11.34, 0.37, 7.49], [-0.39, 2.68, 7.23], [-13.0, 4.0, 7.89], [-10.63, 1.65, 8.14], [-11.75, 2.63, 8.91], [-9.68, 1.12, 9.39], [-13.69, 4.35, 9.84], [-13.86, 0.08, 10.53], [-12.24, 2.99, 11.0], [-11.11, 4.87, 11.32], [-12.95, 1.0, 11.52], [-10.82, 2.26, 12.61], [-13.38, 3.92, 12.62], [-11.51, 0.26, 13.04], [-9.89, 3.27, 13.49], [-10.82, 4.41, 14.21], [-13.86, 2.4, 14.65], [-12.21, 0.4, 15.09], [-13.13, 1.53, 15.81], [-11.51, 4.55, 16.26], [-9.64, 0.88, 16.68], [-12.21, 2.54, 16.7], [-10.11, 3.79, 17.85], [-12.68, 5.45, 17.87], [-10.81, 1.78, 18.28], [-13.88, 4.8, 18.73], [-14.11, 0.48, 19.45], [-13.16, 3.93, 19.89], [-11.5, 1.93, 20.33], [-12.43, 3.06, 21.06], [-10.1, 0.62, 21.5], [-13.64, 2.41, 21.92], [-11.5, 4.07, 21.94], [-14.02, 5.32, 23.14], [-11.2, 1.55, 23.16], [-9.99, 3.32, 23.59], [-12.37, 0.85, 24.05], [-13.33, 2.03, 24.68], [-11.55, 0.0, 25.2], [-10.61, 3.39, 25.71], [-11.55, 4.55, 26.4], [-14.09, 2.52, 26.6], [-12.72, 3.96, 27.3], [-10.53, 5.47, 27.31], [-6.4, 4.18, 40.69], [-7.57, 4.81, 39.32], [-7.68, 0.92, 38.46], [-8.06, 3.56, 38.04], [-7.2, 2.1, 36.87], [-8.83, 1.52, 35.85], [-6.72, 3.35, 35.5], [-7.56, 4.82, 34.4], [-7.69, 0.83, 33.33], [-8.08, 3.55, 32.9], [-7.13, 2.05, 31.91], [-8.82, 1.52, 30.9], [-6.67, 3.37, 30.36], [-7.75, 4.97, 29.26], [-7.7, 1.13, 28.35], [-3.93, 3.27, 40.69], [-5.1, 3.9, 39.32], [-5.22, 0.01, 38.46], [-5.59, 2.65, 38.04], [-4.73, 1.19, 36.87], [-6.36, 0.61, 35.85], [-4.25, 2.44, 35.5], [-5.1, 3.91, 34.4], [-5.96, 5.36, 33.3], [-5.63, 2.65, 33.07], [-4.86, 1.24, 31.92], [-6.39, 0.58, 30.76], [-4.15, 2.66, 30.87], [-5.07, 3.98, 29.56], [-5.88, 5.11, 28.41], [-1.46, 2.36, 40.69], [-2.64, 2.99, 39.32], [-3.45, 4.56, 38.46], [-3.12, 1.74, 38.04], [-2.27, 0.28, 36.87], [-4.6, 5.16, 35.85], [-1.78, 1.53, 35.5], [-2.63, 3.0, 34.4], [-3.47, 4.43, 33.32], [-3.14, 1.64, 33.01], [-2.19, 0.19, 31.93], [-4.55, 5.28, 30.85], [-1.78, 1.47, 30.38], [-2.77, 2.98, 29.33], [-4.55, 2.32, 28.64], [-13.1, 1.45, 40.69], [-14.27, 2.08, 39.32], [-0.99, 3.65, 38.46], [-0.66, 0.83, 38.04], [-14.6, 4.83, 36.87], [-2.13, 4.25, 35.85], [-13.41, 0.62, 35.5], [-14.26, 2.09, 34.4], [-1.04, 3.55, 33.33], [-0.64, 0.85, 33.0], [-0.65, 4.82, 31.93], [-2.18, 4.23, 30.71], [-13.46, 0.44, 30.42], [-14.19, 2.09, 29.68], [-1.06, 3.19, 28.44], [-10.63, 0.54, 40.69], [-11.8, 1.17, 39.32], [-12.62, 2.74, 38.46], [-12.99, 5.38, 38.04], [-12.14, 3.92, 36.87], [-13.76, 3.34, 35.85], [-11.65, 5.17, 35.5], [-11.79, 1.18, 34.4], [-12.61, 2.7, 33.38], [-13.02, 5.36, 32.93], [-12.03, 3.9, 31.96], [-13.72, 3.34, 30.92], [-11.65, 5.13, 30.31], [-11.76, 1.22, 29.52], [-13.06, 1.47, 28.21], [-8.87, 5.09, 40.69], [-9.33, 0.26, 39.32], [-10.15, 1.83, 38.46], [-10.53, 4.47, 38.04], [-9.67, 3.01, 36.87], [-11.29, 2.43, 35.85], [-9.18, 4.26, 35.5], [-9.33, 0.27, 34.4], [-10.18, 1.77, 33.35], [-10.49, 4.54, 32.99], [-9.78, 3.03, 31.91], [-11.41, 2.32, 30.95], [-9.24, 4.21, 30.32], [-9.22, 0.37, 29.38], [-10.31, 2.06, 28.64]], "largest_force_eV_per_A": 0.063}, "notes_on_the_results": {"warnings": ["The joined cell has rearranged, moving an atom of O in Lu₂Si₂O₇ by 1.3 Å and an atom of O in MoO₂ by 2.4 Å, and another search could end elsewhere."]}, "run_times": ["structure search with the learned potential PET-MAD and D3 (222 atoms): 626 s on 16 vCPUs (AMD EPYC).", "r²SCAN+rVV10 potentials and edges of a bulk crystal in our DFT code (11 atoms): 4 s on 16 vCPUs (AMD EPYC).", "HSE06 band edges of a bulk crystal in our DFT code (11 atoms): 17 s on 16 vCPUs (AMD EPYC).", "r²SCAN+rVV10 relaxation of a slab in our DFT code, 3 runs (132 to 222 atoms): 890 to 5,150 s each on 16 vCPUs (Intel Xeon).", "r²SCAN+rVV10 single point of a slab in our DFT code, 2 runs (132 to 222 atoms): 479 to 4,187 s each on 16 vCPUs (Intel Xeon).", "r²SCAN+rVV10 relaxation of a slab in our DFT code (90 atoms): 431 s on 16 vCPUs (Intel Xeon).", "r²SCAN+rVV10 single point of a slab in our DFT code (90 atoms): 79 s on 16 vCPUs (Intel Xeon)."]}